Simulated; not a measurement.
{"reaction": "V(N(CH3)2)4 + H → V(CH3NCH2)(N(CH3)2)3 + H2", "what": "Abstraction in the gas: H takes H from C.", "about": "One reaction of two uncharged molecules in the gas. The first is a precursor for atomic layer or chemical vapour deposition, a fragment of one or the product of its earlier exchanges, and the other a co-reactant, etchant, by-product or radical that it may meet. Such reactions run where doses overlap, and are only analogues of those on a surface. The reaction was listed by rule, so the same pair may react faster in another way, and its molecules may never have been made. Each is taken as a monomer, though some, such as BH3 and many of Al's, dimerise. Formulas show which atoms are joined, and no multiple bonds.", "method": {"program": "PySCF 2.15.1, in Gaussian basis sets with density fitting. Elements beyond Kr have scalar-relativistic core potentials, and lighter ones no relativity.", "search": "The learned potential OrbMol-v2 searched each molecule's shapes, conformers and spins. It sought the path from random guesses with the bonds half made, and by drawing the free molecules together, and followed each saddle down on both sides. Isomers of one complex are taken to interconvert freely.", "structures": "The lowest few forms of each molecule and the lowest path's saddles were relaxed in ωB97X-D3(BJ), in def2-TZVP with def2-SVP on C and H. So were that path's intermediates, and the reactants' complex and the deepest one where the potential binds them by over 34 kJ/mol, in one whole spin. That functional also gave the harmonic vibrations (by finite differences), the dipoles, the Mayer bond orders and the Hirshfeld charges, whose free atoms are spherical, spin-restricted Hartree–Fock ones.", "energies": "Single points on those structures in def2-TZVPD, with no counterpoise correction. ωB97M-V is the main method, and each molecule has the spin that is lowest in it. Open shells are unrestricted, and so is a singlet saddle, pair's complex or molecule with a partly filled d shell, where ωB97X-D3(BJ) finds that lower. Those states were tested for stability only in that functional, from which the others start. The d⁰ molecules of Cr, Ru and Os were tested too, unless a doubt says otherwise, but are taken as open shells only where all four functionals prefer that by 8 kJ/mol or more, since exact exchange favours it. Other singlet molecules are restricted and untested. r²SCAN has no exact exchange, and usually puts barriers too low. Spin–orbit coupling is left out, but for the levels of free O, OH and halogen atoms, which are from separate first-order PBE0 runs in our DFT code.", "thermal_terms": "Ideal gases at 1 bar, of rigid rotors with unscaled harmonic vibrations, each in one conformer. The entropy of modes under about 100 cm⁻¹ is damped by Grimme's formula. All the methods share these terms.", "rates": "Transition-state theory from the free reactants over each saddle, with Eckart's tunnelling. That is in series with their meeting, as hard spheres 5 Å across, and with the products' parting, by detailed balance with such a meeting (or for a single product, with its falling apart at kT/h). They're forward rates, in the limit of high pressure, with any complex in a steady state. An error of 10 kJ/mol changes one eightfold at 300 °C. The shared entropies' error can be tenfold too, and isn't in the spread."}, "known_errors": ["Against measurements on small molecules, ωB97M-V missed three of our five marks. Its reaction enthalpies are off by 7 kJ/mol on average (8%) in 27 cases with no transition metal, which passed, and by 20 (24%) in 14 with one, which missed. Its 16 rates of abstraction are off threefold on average, which passed. Its 12 other rates are off twentyfold, and their changes between like cases by 106%, which missed. The worst are its only two of transition metals: Ti(NMe2)4 with NH3 is ten million times too slow, for no known reason, and Fe(CO)4 with H2, which changes spin, 20,000 times too fast. Its 20 activation energies are off by 7 kJ/mol (42%), which missed. In that order CCSD(T), which lacks that Ti case, is off by 6%, 16%, elevenfold, eightfold and 21%. Four more cases have no calculated rate. Nearly all the rates are of silanes and germanes, and none is of Mo, W, Ru, Rh or Ir, nor of an exchange between centres, a silylation, an addition to an oxo or a transfer of O.", "In 47 random cases with a rate, most of them small, a separate search from other random starts gave one over ten times higher in 1 (2%), by 300,000 times, and over ten times lower in 2.", "DFT refines only the potential's lowest saddle for a stage, unless that fails. "], "molecules": {"V(N(CH3)2)4": {"spin": "doublet", "reacting_bonds": ["C–H 1.10 Å, order 0.94"], "charges_e": ["V +0.43", "C -0.07"], "dipole_D": 0.0, "symmetry_number": 4}, "H": {"spin": "doublet", "dipole_D": 0.0, "symmetry_number": 1}, "V(CH3NCH2)(N(CH3)2)3": {"spin": "triplet", "other_spins_over_it_kJ_mol": {"singlet": {"ωB97M-V": 32.1, "PW6B95-D3(BJ)": 13.1, "PBE0-D3(BJ)": 7.2, "r²SCAN-D4": -42.0}}, "charges_e": ["V +0.36"], "dipole_D": 4.17, "symmetry_number": 1}, "H2": {"spin": "singlet", "reacting_bonds": ["H–H 0.76 Å, order 1.00"], "dipole_D": 0.0, "symmetry_number": 2}}, "reaction_enthalpy_at_298_K_kJ_mol": {"ωB97M-V": -109.1, "PW6B95-D3(BJ)": -99.2, "PBE0-D3(BJ)": -76.6, "r²SCAN-D4": -67.0, "range": "42.1 kJ/mol, 48% of their mean size", "signs": "agree"}, "of_which_zero_point_kJ_mol": -8.1, "reaction_entropy_at_298_K_J_mol_K": 45.1, "ωB97M-V_reaction_free_energy_at_1_bar_kJ_mol": {"100 °C": -125.6, "200 °C": -129.7, "300 °C": -133.8, "400 °C": -137.8}, "paths": [{"whole_spin": "triplet", "tries": 224, "path": "The lowest found. A lower one may exist.", "stages": [{"saddle_between": "the reactants' complex and the products' complex, by descents on the potential, whose saddle is like this one", "imaginary_mode_cm-1": "1072i", "enthalpy_over_the_free_reactants_at_298_K_kJ_mol": {"ωB97M-V": 8.8, "PW6B95-D3(BJ)": -2.9, "PBE0-D3(BJ)": -6.8, "r²SCAN-D4": -24.2, "range": "33.0 kJ/mol, 309% of their mean size", "signs": "differ"}, "of_which_zero_point_kJ_mol": -5.3, "entropy_at_298_K_J_mol_K": -83.1, "parting": ["C–H 1.24 Å, order 0.64"], "forming": ["H–H 1.10 Å, order 0.31"], "charge_on_the_first_reactants_atoms_e": 0.06, "spin_on_them": 1.47, "structure_Å": "V 0.00 0.00 0.00; C -1.30 0.97 -2.38; H -2.08 0.34 -1.93; H -1.75 1.95 -2.64; H -0.97 0.50 -3.32; N -0.20 1.14 -1.44; C 0.90 1.90 -2.00; H 1.73 1.96 -1.27; H 0.59 2.94 -2.24; H 1.30 1.44 -2.93; C -1.85 -1.33 1.73; H -1.56 -0.94 2.87; H -2.90 -1.66 1.84; H -1.18 -2.19 1.55; N -1.68 -0.29 0.80; C -2.61 0.81 0.99; H -2.40 1.61 0.26; H -2.52 1.24 2.00; H -3.65 0.48 0.85; C 1.81 -0.03 2.26; H 1.32 0.08 3.24; H 1.79 -1.09 1.99; H 2.86 0.28 2.36; N 1.13 0.76 1.24; C 1.05 2.17 1.57; H 0.48 2.71 0.81; H 2.06 2.62 1.63; H 0.56 2.33 2.55; C 2.10 -1.81 -0.82; H 2.46 -2.77 -0.41; H 2.69 -1.00 -0.36; H 2.32 -1.81 -1.91; N 0.69 -1.63 -0.55; C -0.15 -2.62 -1.19; H 0.00 -2.64 -2.29; H -1.21 -2.41 -0.99; H 0.08 -3.64 -0.81; H -1.27 -0.50 3.84"}], "lowest_complexes_found": [{"what": "the reactants' complex", "enthalpy_over_the_free_reactants_at_298_K_kJ_mol": {"ωB97M-V": 1.1, "PW6B95-D3(BJ)": -1.7, "PBE0-D3(BJ)": -1.9, "r²SCAN-D4": -2.8, "range": "3.9 kJ/mol, of values near zero", "signs": "too near zero to tell"}, "entropy_at_298_K_J_mol_K": -60.2, "parting": ["C–H 1.10 Å, order 0.94"], "forming": ["H–H 2.91 Å, order 0.00"], "charge_on_the_first_reactants_atoms_e": -0.03, "spin_on_them": 1.04}]}], "rates": {"°C": [100, 200, 300, 400], "log10_rate_constant_cm3_per_molecule_and_s": {"ωB97M-V": [-11.7, -11.4, -11.1, -10.9], "PW6B95-D3(BJ)": [-10.4, -10.3, -10.2, -10.1], "PBE0-D3(BJ)": [-9.8, -9.8, -9.8, -9.8], "r²SCAN-D4": [-8.7, -8.7, -8.7, -8.8], "range": [3.0, 2.7, 2.4, 2.1]}, "ωB97M-V_log10_chance_per_collision": [-3.0, -2.8, -2.5, -2.4], "ωB97M-V_limited_at_300_°C_by": "a saddle", "ωB97M-V_tunnelling_factor_at_the_highest_saddle": [1.9, 1.5, 1.3, 1.2]}, "doubts": ["Some of these results are doubtful; see the notes after them."], "notes_on_the_results": {"doubts": ["V(CH3NCH2)(N(CH3)2)3 is lower as a singlet in r²SCAN-D4 (42 kJ/mol), but every method's values are for the triplet."]}, "run_times": ["search over shapes, conformers and spins, with the learned potential OrbMol-v2, 2 runs (36 to 37 atoms): 221 to 398 s each on 16 vCPUs (AMD EPYC).", "ωB97X-D3(BJ) relaxations and vibrations, and single points in four functionals, in PySCF, 2 runs (36 to 37 atoms): 9,527 to 18,574 s each on 16 vCPUs (AMD EPYC).", "ωB97X-D3(BJ) relaxations and vibrations, and single points in four functionals, in PySCF, 2 runs (1 to 2 atoms): 3 to 8 s each on 4 vCPUs (AMD EPYC).", "search over shapes, conformers and spins, with the learned potential OrbMol-v2 (2 atoms): 12 s on 4 vCPUs (Intel Xeon).", "search for a reaction's path, with the learned potential OrbMol-v2, 2 runs (38 atoms): 1,260 to 1,344 s each on 16 vCPUs (Intel Xeon).", "ωB97X-D3(BJ) saddle search and vibrations, and single points in four functionals, in PySCF (38 atoms): 14,635 s on 16 vCPUs (AMD EPYC).", "ωB97X-D3(BJ) relaxation of a complex, its vibrations, and single points in four functionals, in PySCF (38 atoms): 10,517 s on 16 vCPUs (AMD EPYC)."]}